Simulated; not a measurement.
{"series": "Ordered monolayers: R = octadecyl; bare Ru(0001); 4.54 molecules per nm²", "what_changes": "the head", "about": "These values are gathered from the members' own records, and the series may have further members that aren't given here. A pair of members is compared in the methods that have both. The methods disagree on it if two put it in opposite orders, each by more than any stated margin, and it's otherwise too close to tell if one is within that margin. Signs are counted likewise. A percentage is null where the mean size is within the margin. Agreement between methods doesn't show that they're right.", "quantities": [{"quantity": "the energy of the equation, per molecule, in eV", "methods_and_checks": ["Plane-wave PAW DFT in VASP 6.6.1, at 0 K with no vibrations. rev-vdW-DF2 relaxed the structures, and r²SCAN+rVV10, optB88-vdW and BEEF-vdW are single points on those. These calculations missed our marks against measured monolayers, as their changes of work function are off by 69 to 87%, mostly too negative, and their energies are unchecked. A second, harder search of 55 random layers found a packing over 0.1 eV lower for 3 of them, by up to 0.3 eV (16%). It moved their changes of work function, which depend strongly on the packing, by about 0.14 eV (12%) on average, and by up to 1.6 eV."], "members": [{"member": "R–COOH → RCOO* + ½ H₂", "rev-vdW-DF2": -2.78, "r²SCAN+rVV10": -2.94, "optB88-vdW": -3.49, "BEEF-vdW": -2.13}, {"member": "R–C≡CH → RCC* + ½ H₂", "rev-vdW-DF2": -3.96, "r²SCAN+rVV10": -4.18, "optB88-vdW": -4.35, "BEEF-vdW": -3.04}, {"member": "R–NH₂ → RNH₂*", "rev-vdW-DF2": -2.46, "r²SCAN+rVV10": -2.61, "optB88-vdW": -3.06, "BEEF-vdW": -1.66}, {"member": "R–OH → RO* + ½ H₂", "rev-vdW-DF2": -2.22, "r²SCAN+rVV10": -2.37, "optB88-vdW": -2.85, "BEEF-vdW": -1.5}, {"member": "R–PO(OH)₂ → RPO₃* + H₂", "rev-vdW-DF2": -3.42, "r²SCAN+rVV10": -3.69, "optB88-vdW": -4.13, "BEEF-vdW": -2.36}, {"member": "R–PO(OH)₂ → RPO₃H* + ½ H₂", "rev-vdW-DF2": -3.56, "r²SCAN+rVV10": -3.93, "optB88-vdW": -4.26, "BEEF-vdW": -2.47}, {"member": "R–SH → RS* + ½ H₂", "rev-vdW-DF2": -3.65, "r²SCAN+rVV10": -3.82, "optB88-vdW": -4.18, "BEEF-vdW": -2.96}, {"member": "R–SO₃H → RSO₃* + ½ H₂", "rev-vdW-DF2": -3.25, "r²SCAN+rVV10": -3.66, "optB88-vdW": -3.95, "BEEF-vdW": -2.34}], "agreement": {"margin": 0.1, "all methods": {"on_each_member's_sign": {"agree": 8, "disagree": 0}, "on_each_pair's_order": {"agree": 23, "disagree": 1, "too_close_to_tell": 4}}, "r²SCAN+rVV10 against rev-vdW-DF2": {"on_each_member's_sign": {"agree": 8, "disagree": 0}, "on_each_pair's_order": {"agree": 26, "disagree": 0, "too_close_to_tell": 2}, "mean_difference": -0.237, "mean_absolute_difference_as_percent_of_the_mean_size": 7.5, "mean_absolute_difference_in_changes_between_members_as_percent_of_their_mean_size": 16.0}, "optB88-vdW against rev-vdW-DF2": {"on_each_member's_sign": {"agree": 8, "disagree": 0}, "on_each_pair's_order": {"agree": 25, "disagree": 0, "too_close_to_tell": 3}, "mean_difference": -0.621, "mean_absolute_difference_as_percent_of_the_mean_size": 19.6, "mean_absolute_difference_in_changes_between_members_as_percent_of_their_mean_size": 17.0}, "BEEF-vdW against rev-vdW-DF2": {"on_each_member's_sign": {"agree": 8, "disagree": 0}, "on_each_pair's_order": {"agree": 25, "disagree": 0, "too_close_to_tell": 3}, "mean_difference": 0.855, "mean_absolute_difference_as_percent_of_the_mean_size": 27.0, "mean_absolute_difference_in_changes_between_members_as_percent_of_their_mean_size": 27.3}}}, {"quantity": "the change of work function, in eV", "methods_and_checks": ["Plane-wave PAW DFT in VASP 6.6.1, at 0 K with no vibrations. rev-vdW-DF2 relaxed the structures, and r²SCAN+rVV10, optB88-vdW and BEEF-vdW are single points on those. These calculations missed our marks against measured monolayers, as their changes of work function are off by 69 to 87%, mostly too negative, and their energies are unchecked. A second, harder search of 55 random layers found a packing over 0.1 eV lower for 3 of them, by up to 0.3 eV (16%). It moved their changes of work function, which depend strongly on the packing, by about 0.14 eV (12%) on average, and by up to 1.6 eV."], "members": [{"member": "R–COOH → RCOO* + ½ H₂", "rev-vdW-DF2": -1.65, "r²SCAN+rVV10": -1.65, "optB88-vdW": -1.59, "BEEF-vdW": -1.45}, {"member": "R–C≡CH → RCC* + ½ H₂", "rev-vdW-DF2": -1.37, "r²SCAN+rVV10": -1.37, "optB88-vdW": -1.33, "BEEF-vdW": -1.21}, {"member": "R–NH₂ → RNH₂*", "rev-vdW-DF2": -3.03, "r²SCAN+rVV10": -3.09, "optB88-vdW": -3.02, "BEEF-vdW": -2.94}, {"member": "R–OH → RO* + ½ H₂", "rev-vdW-DF2": -1.85, "r²SCAN+rVV10": -1.81, "optB88-vdW": -1.8, "BEEF-vdW": -1.67}, {"member": "R–PO(OH)₂ → RPO₃* + H₂", "rev-vdW-DF2": -1.23, "r²SCAN+rVV10": -1.08, "optB88-vdW": -1.15, "BEEF-vdW": -0.97}, {"member": "R–PO(OH)₂ → RPO₃H* + ½ H₂", "rev-vdW-DF2": -2.7, "r²SCAN+rVV10": -2.66, "optB88-vdW": -2.65, "BEEF-vdW": -2.47}, {"member": "R–SH → RS* + ½ H₂", "rev-vdW-DF2": -1.95, "r²SCAN+rVV10": -1.94, "optB88-vdW": -1.89, "BEEF-vdW": -1.76}, {"member": "R–SO₃H → RSO₃* + ½ H₂", "rev-vdW-DF2": -3.02, "r²SCAN+rVV10": -2.99, "optB88-vdW": -2.97, "BEEF-vdW": -2.78}], "agreement": {"margin": 0.3, "all methods": {"on_each_member's_sign": {"agree": 8, "disagree": 0}, "on_each_pair's_order": {"agree": 22, "disagree": 0, "too_close_to_tell": 6}}, "r²SCAN+rVV10 against rev-vdW-DF2": {"on_each_member's_sign": {"agree": 8, "disagree": 0}, "on_each_pair's_order": {"agree": 22, "disagree": 0, "too_close_to_tell": 6}, "mean_difference": 0.0262, "mean_absolute_difference_as_percent_of_the_mean_size": 2.0, "mean_absolute_difference_in_changes_between_members_as_percent_of_their_mean_size": 7.5}, "optB88-vdW against rev-vdW-DF2": {"on_each_member's_sign": {"agree": 8, "disagree": 0}, "on_each_pair's_order": {"agree": 22, "disagree": 0, "too_close_to_tell": 6}, "mean_difference": 0.05, "mean_absolute_difference_as_percent_of_the_mean_size": 2.4, "mean_absolute_difference_in_changes_between_members_as_percent_of_their_mean_size": 2.6}, "BEEF-vdW against rev-vdW-DF2": {"on_each_member's_sign": {"agree": 8, "disagree": 0}, "on_each_pair's_order": {"agree": 22, "disagree": 0, "too_close_to_tell": 6}, "mean_difference": 0.194, "mean_absolute_difference_as_percent_of_the_mean_size": 9.2, "mean_absolute_difference_in_changes_between_members_as_percent_of_their_mean_size": 7.3}}}]}